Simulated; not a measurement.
{"formula": "HfNi2Sn2", "space_group": "P4/nmm", "property": "Bader charges", "method": {"name": "r²SCAN, with Bader's analysis of the density", "program": "our DFT code", "known_error": "In our tests on over 100 crystals, our DFT code's and VASP's mean charges of an element differed by 0.01 e in the median, and by about 0.3 e at most, in perchlorates, where our DFT code's match a calculation with all the electrons."}, "notes": ["Sites are numbered by element in the order of the structure's list, and are given only where an element's atoms differ by 0.05 e or more.", "A Bader charge is not an oxidation state: in a salt it's usually smaller, and in an alloy it also counts how the atoms share the space.", "Our own script averages the atoms' charges, and gives any maximum of the density on a bond between two like atoms of a non-metal or metalloid to those atoms.", "Electrons between the atoms, as in an electride, count as an atom's unless the density has a maximum there.", "The values leave out spin–orbit coupling."], "structure": {"origin_choice": 2, "cell": {"a": 4.135, "c": 10.532}, "sites": [["Hf", "2c", 0.25, 0.25, 0.2018], ["Ni", "2a", 0.75, 0.25, 0], ["Ni", "2c", 0.25, 0.25, 0.6393], ["Sn", "2b", 0.75, 0.25, 0.5], ["Sn", "2c", 0.25, 0.25, 0.8664]], "relaxed_in": "r²SCAN", "starting_structure": "a guess, made by putting other elements into a known structure and scaling its cell"}, "values": {"mean_charges_e": {"Hf": 1.59, "Ni": -0.7, "Sn": -0.1}, "charges_of_unlike_sites_e": {"Ni1": -0.64, "Ni2": -0.75, "Sn1": 0.19, "Sn2": -0.39}, "mean_basin_volumes_Å3": {"Hf": 17.0, "Ni": 15.6, "Sn": 20.9}}, "ground_state": {"method": "r²SCAN", "program": "our DFT code", "energy_above_hull_meV_per_atom": 355, "magnetic_order": "none"}, "run_times": {"this_property": ["Our DFT code, r²SCAN single point with Bader charges (10 atoms, 486 k-points): 40 s on 4 vCPUs (AMD EPYC)."]}}